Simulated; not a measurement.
{"title": "N dissolved in RhAl, between its sites and at its vacancies", "series": ["Light impurities in RhAl, at Al vacancies", "Light impurities in RhAl, at Rh vacancies", "Light impurities in RhAl, between the sites", "N in intermetallic compounds, at vacancies", "N in intermetallic compounds, between the sites"], "method": "Plane-wave PAW DFT in VASP 6.6.1, in a neutral periodic cell of the ideal crystal, of fixed size, with no spin–orbit coupling. The supercells have no spin, though PBEsol tested the guest's main structures for a moment. The learned potentials PET-OMat-S 1.0 and PET-MAD-S 1.6 proposed structures and shaped the optimiser's steps, and give none of the values. r²SCAN relaxed them with quicker settings: a coarse 2×2×2 k-mesh, a smearing of 0.2 eV, a cutoff of 400 eV, and softer PAW datasets, some with fewer semicore shells. Those also gave the guest's force constants, by central differences with the host held still. Its final energies are single points at 500 eV, with the recommended or harder datasets, on a 5×5×5 mesh in the coarse mesh's density (Harris's energy), extrapolated from a smearing of 0.1 eV to none. For those each structure was given any symmetry that it had within 0.1 Å, and stretched to those datasets' lattice, which was relaxed at 800 eV. r²SCAN+rVV10, PBEsol and RPBE gave single points at those structures on the coarse mesh, stretched to each one's own lattice (for r²SCAN+rVV10 only to first order, by the pressure), and take r²SCAN's correction for the mesh and its force constants. Each relaxed its own gases and elements.", "search": "Each potential relaxed the guest from starts all over the crystal and within 2.8 Å of each vacancy, and shook the lowest forms. Forms with a neighbour of another element in the vacancy, and the guest at that neighbour's site, were also sought. r²SCAN screened the unlike low ones by single points, and relaxed the likeliest. A lower form can be missed, and the guest meets no other defect or guest. Twenty random cases were searched again, harder and from another seed but with the same potentials. They gave no lower interstitial, and one trap that was 0.04 eV lower. ", "definitions": "A solution energy is that of putting one guest atom in the crystal, in the lowest form found, and is positive where that costs energy. It's static unless it has the zero-point energies, of the guest and the gas alone. At a vacancy the guest may take the empty site or lie beside it, and the removed atom joins its own pure element (face-centred cubic Al; face-centred cubic Rh), so those energies are lower in a crystal that is poor in that element, and the sites are not for one equilibrium. A binding energy is that gained when an interstitial guest meets a vacancy that is already there. A solubility is the guests per host atom in equilibrium with 1 bar of each named gas, for an ideal gas and guests that don't meet. Above about −2 it only says how far the guest's activity must fall for the solution to be dilute, and any compound that the guest forms with the host would cap it. Values at a temperature count the guest's own harmonic vibrations and its equivalent places, but not the host's vibrations, expansion, melting or changes of phase, which can be worth a decade or two. A relaxation volume is the defect's swelling of the crystal at a fixed shape: the rise in the cell's pressure times its volume, over the bulk modulus for an even scaling of the perfect crystal. A free crystal's can differ much where the crystal is anisotropic or its atoms shift under pressure, and a small one even in sign. The strain energy is roughly what the even swelling would release, and hasn't been taken off.", "known_errors": "We found no sound measurement for this sort of guest and host, so these values are unchecked. In tests, a still finer mesh moved solution and binding energies by up to 0.07 eV (6%) in eight cases, harder datasets at 600 eV by up to 0.04 eV (1%) in six, and a self-consistent density moved five solution energies by up to 0.03 eV (1%). Seventeen metals' vacancies were within 3% of a second program's. The fine mesh's own correction can be 0.6 eV (20 to 60%), so the other methods, which borrow it, aren't wholly independent. The cell's size wasn't tested. Relaxation volumes come from the coarse mesh, and were up to 12% off for five interstitials, and probably about 20% for copper's vacancy, though one doubtful test gave 50%.", "host": {"name": "RhAl", "structure": "CsCl type", "space_group": "Pm-3m (221)", "r²SCAN lattice constants, Å": [2.979, 2.979, 2.979], "r²SCAN bulk modulus, under a uniform stretch with no relaxation, GPa": 214, "supercell": "108 sites, about 13 Å or more from their images", "formation energy, eV per atom": {"r²SCAN": -1.17, "r²SCAN+rVV10": -1.16, "PBEsol": -1.09, "RPBE": -1.07}, "r²SCAN mean Bader charges, e": {"Rh": -2.08, "Al": 2.08}}, "forms": {"as an interstitial": {"solution energy, eV": {"from N₂ gas": {"static": {"r²SCAN": 2.96, "r²SCAN+rVV10": 2.88, "PBEsol": 2.65, "RPBE": 3.06}, "with zero-point energies": {"r²SCAN": 2.98, "r²SCAN+rVV10": 2.9, "PBEsol": 2.67, "RPBE": 3.08}}, "from NH₃, leaving H₂": {"static": {"r²SCAN": 3.95, "r²SCAN+rVV10": 3.88, "PBEsol": 3.88, "RPBE": 3.88}, "with zero-point energies": {"r²SCAN": 3.53, "r²SCAN+rVV10": 3.46, "PBEsol": 3.47, "RPBE": 3.47}}}, "agreement": "r²SCAN, r²SCAN+rVV10, PBEsol and RPBE put the static solution energy from N₂ gas from 2.65 to 3.06 eV, a spread of 14% of r²SCAN's value.", "log₁₀ of the solubility in this form": {"under N₂": {"100 °C": {"r²SCAN": -44.1, "r²SCAN+rVV10": -43.1, "PBEsol": -40.1, "RPBE": -45.4}, "400 °C": {"r²SCAN": -26.2, "r²SCAN+rVV10": -25.6, "PBEsol": -24.0, "RPBE": -26.9}, "800 °C": {"r²SCAN": -17.8, "r²SCAN+rVV10": -17.4, "PBEsol": -16.5, "RPBE": -18.3}}, "under NH₃ and H₂": {"100 °C": {"r²SCAN": -47.3, "r²SCAN+rVV10": -46.4, "PBEsol": -46.6, "RPBE": -46.5}, "400 °C": {"r²SCAN": -25.4, "r²SCAN+rVV10": -24.9, "PBEsol": -25.1, "RPBE": -25.0}, "800 °C": {"r²SCAN": -15.1, "r²SCAN+rVV10": -14.7, "PBEsol": -14.9, "RPBE": -14.8}}}, "r²SCAN's lowest form": {"form": "The guest lies 1.49 Å from the nearest site, which is one of Rh.", "guest's nearest atoms' distances, Å": {"Rh": [1.98, 1.98], "Al": [1.99, 1.99, 1.99, 1.99]}, "guest's Bader charge, e": -2.09, "guest's Bader volume, Å³": 11.0, "quanta of the guest's vibrations, meV": [46, 46, 99], "relaxation volume, Å³": 10.4, "strain energy of the fixed cell, eV": 0.05, "atoms around the guest (x y z from it, Å)": "Rh 0.00 0.00 1.98; Rh 0.00 0.00 -1.98; Al -1.41 -1.41 0.00; Al 1.41 1.41 0.00; Al -1.41 1.41 0.00; Al 1.41 -1.41 0.00; Rh -2.96 0.00 -1.52; Rh 0.00 -2.96 -1.52; Rh -2.96 0.00 1.52; Rh 0.00 -2.96 1.52; Rh 0.00 2.96 -1.52; Rh 2.96 0.00 -1.52; Rh 0.00 2.96 1.52; Rh 2.96 0.00 1.52"}, "other low forms": [{"static energy over that form, eV": {"r²SCAN": 0.03, "r²SCAN+rVV10": 0.04, "PBEsol": 0.09, "RPBE": 0.02}, "in r²SCAN": {"form": "The guest lies 1.49 Å from the nearest site, which is one of Al.", "guest's nearest atoms' distances, Å": {"Al": [1.78, 1.78], "Rh": [2.16, 2.16, 2.25, 2.25]}, "guest's Bader charge, e": -1.72, "guest's Bader volume, Å³": 10.2, "quanta of the guest's vibrations, meV": [32, 53, 112], "relaxation volume, Å³": 11.3, "strain energy of the fixed cell, eV": 0.06, "atoms around the guest (x y z from it, Å)": "Al 0.00 0.09 -1.78; Al 0.00 0.09 1.78; Rh -1.67 -1.38 0.00; Rh 1.67 -1.38 0.00; Rh 1.61 1.57 0.00; Rh -1.61 1.57 0.00; Al 0.00 -2.86 1.47; Al 0.00 -2.86 -1.47; Al 0.00 3.04 -1.48; Al 0.00 3.04 1.48; Al -3.04 0.09 1.53; Al 3.04 0.09 -1.53; Al 3.04 0.09 1.53; Al -3.04 0.09 -1.53"}}]}, "at the Al vacancy": {"lone vacancy's formation energy, eV": {"r²SCAN": 2.05, "r²SCAN+rVV10": 2.14, "PBEsol": 2.15, "RPBE": 1.8}, "solution energy, with the making of the vacancy, eV": {"from N₂ gas": {"static": {"r²SCAN": 4.87, "r²SCAN+rVV10": 4.81, "PBEsol": 4.52, "RPBE": 4.73}, "with zero-point energies": {"r²SCAN": 4.89, "r²SCAN+rVV10": 4.83, "PBEsol": 4.54, "RPBE": 4.76}}, "from NH₃, leaving H₂": {"static": {"r²SCAN": 5.86, "r²SCAN+rVV10": 5.81, "PBEsol": 5.75, "RPBE": 5.55}, "with zero-point energies": {"r²SCAN": 5.44, "r²SCAN+rVV10": 5.39, "PBEsol": 5.34, "RPBE": 5.14}}}, "binding energy, eV": {"static": {"r²SCAN": 0.14, "r²SCAN+rVV10": 0.21, "PBEsol": 0.28, "RPBE": 0.13}, "with zero-point energies": {"r²SCAN": 0.14, "r²SCAN+rVV10": 0.21, "PBEsol": 0.28, "RPBE": 0.13}}, "agreement": "r²SCAN, r²SCAN+rVV10, PBEsol and RPBE put the static binding energy from 0.13 to 0.28 eV, a spread of 107% of r²SCAN's value.", "log₁₀ of the vacancies per host atom that would trap half of the guests": {"100 °C": {"r²SCAN": -2.9, "r²SCAN+rVV10": -3.8, "PBEsol": -4.8, "RPBE": -2.7}, "400 °C": {"r²SCAN": -1.9, "r²SCAN+rVV10": -2.5, "PBEsol": -3.1, "RPBE": -1.8}, "800 °C": {"r²SCAN": -1.5, "r²SCAN+rVV10": -1.8, "PBEsol": -2.2, "RPBE": -1.4}}, "in r²SCAN": {"form": "The guest lies 1.2 Å from the nearest site, which is one of Rh. Site with no atom of its own within 0.7 Å: Rh (1.2 Å from the guest). An atom of Rh (3.1 Å from the guest) stands on a site of Al.", "guest's nearest atoms' distances, Å": {"Al": [1.92, 1.94, 1.96, 1.96], "Rh": [2.08]}, "guest's Bader charge, e": -2.15, "guest's Bader volume, Å³": 12.9, "quanta of the guest's vibrations, meV": [61, 65, 70], "relaxation volume, Å³": 0.8, "strain energy of the fixed cell, eV": 0.0, "atoms around the guest (x y z from it, Å)": "Al 0.06 1.36 1.36; Al 0.17 -1.37 -1.37; Al 0.19 -1.38 1.38; Al 0.19 1.38 -1.38; Rh 2.08 0.00 0.00; Rh -2.54 1.30 1.30; Rh -1.24 -3.04 0.00; Rh -1.24 0.00 -3.04; Al -2.64 -1.35 1.42; Al -2.64 1.42 -1.35; Rh -1.19 -0.04 3.12; Rh -1.19 3.12 -0.04; Al -2.68 -1.46 -1.46; Rh 1.79 0.00 2.96; Rh 1.79 2.96 0.00; Rh 1.77 -2.97 0.00; Rh 1.77 0.00 -2.97"}}, "at the Rh vacancy": {"lone vacancy's formation energy, eV": {"r²SCAN": 1.96, "r²SCAN+rVV10": 2.02, "PBEsol": 1.9, "RPBE": 1.78}, "solution energy, with the making of the vacancy, eV": {"from N₂ gas": {"static": {"r²SCAN": 2.53, "r²SCAN+rVV10": 2.45, "PBEsol": 2.3, "RPBE": 2.69}, "with zero-point energies": {"r²SCAN": 2.55, "r²SCAN+rVV10": 2.48, "PBEsol": 2.32, "RPBE": 2.72}}, "from NH₃, leaving H₂": {"static": {"r²SCAN": 3.52, "r²SCAN+rVV10": 3.45, "PBEsol": 3.52, "RPBE": 3.51}, "with zero-point energies": {"r²SCAN": 3.1, "r²SCAN+rVV10": 3.03, "PBEsol": 3.11, "RPBE": 3.11}}}, "binding energy, eV": {"static": {"r²SCAN": 2.39, "r²SCAN+rVV10": 2.45, "PBEsol": 2.25, "RPBE": 2.15}, "with zero-point energies": {"r²SCAN": 2.39, "r²SCAN+rVV10": 2.45, "PBEsol": 2.25, "RPBE": 2.15}}, "agreement": "r²SCAN, r²SCAN+rVV10, PBEsol and RPBE put the static binding energy from 2.15 to 2.45 eV, a spread of 13% of r²SCAN's value.", "log₁₀ of the vacancies per host atom that would trap half of the guests": {"100 °C": {"r²SCAN": -32.7, "r²SCAN+rVV10": -33.4, "PBEsol": -30.9, "RPBE": -29.3}, "400 °C": {"r²SCAN": -18.2, "r²SCAN+rVV10": -18.6, "PBEsol": -17.2, "RPBE": -16.3}, "800 °C": {"r²SCAN": -11.5, "r²SCAN+rVV10": -11.7, "PBEsol": -10.9, "RPBE": -10.3}}, "in r²SCAN": {"form": "The guest lies 1.2 Å from the nearest site, which is one of Rh. Site with no atom of its own within 0.7 Å: Rh (1.2 Å from the guest).", "guest's nearest atoms' distances, Å": {"Al": [1.95, 1.95, 1.95, 1.95], "Rh": [2.09]}, "guest's Bader charge, e": -2.16, "guest's Bader volume, Å³": 13.2, "quanta of the guest's vibrations, meV": [62, 68, 68], "relaxation volume, Å³": -0.5, "strain energy of the fixed cell, eV": 0.0, "atoms around the guest (x y z from it, Å)": "Al -1.37 1.37 0.17; Al 1.37 -1.37 0.17; Al -1.37 -1.37 0.17; Al 1.37 1.37 0.17; Rh 0.00 0.00 2.09; Rh -3.05 0.00 -1.24; Rh 0.00 -3.05 -1.24; Rh 0.00 3.05 -1.24; Rh 3.05 0.00 -1.24; Al -1.44 -1.44 -2.65; Al 1.44 1.44 -2.65; Al -1.44 1.44 -2.65; Al 1.44 -1.44 -2.65; Rh 2.97 0.00 1.78; Rh 0.00 2.97 1.78; Rh 0.00 -2.97 1.78; Rh -2.97 0.00 1.78"}}}, "run_times": ["a perfect crystal, relaxed in r²SCAN in VASP, 4 runs (1 to 2 atoms): 44 to 87 s each on 32 vCPUs (AMD EPYC, Intel Xeon).", "a perfect crystal, relaxed in PBEsol in VASP, 3 runs (1 to 2 atoms): 27 to 45 s each on 32 vCPUs (AMD EPYC).", "a perfect crystal, relaxed in RPBE in VASP, 3 runs (1 to 2 atoms): 27 to 59 s each on 32 vCPUs (AMD EPYC).", "a perfect crystal, relaxed in r²SCAN+rVV10 in VASP, 3 runs (1 to 2 atoms): 52 to 92 s each on 32 vCPUs (AMD EPYC).", "a reference gas, relaxed in r²SCAN in VASP, with its vibrations, 3 runs (2 to 4 atoms): 197 to 542 s each on 16 vCPUs (AMD EPYC).", "a reference gas, relaxed in PBEsol in VASP, with its vibrations, 3 runs (2 to 4 atoms): 131 to 211 s each on 16 vCPUs (AMD EPYC).", "a reference gas, relaxed in RPBE in VASP, with its vibrations, 3 runs (2 to 4 atoms): 90 to 210 s each on 16 vCPUs (AMD EPYC).", "a reference gas, relaxed in r²SCAN+rVV10 in VASP, with its vibrations, 3 runs (2 to 4 atoms): 550 to 1,448 s each on 16 vCPUs (AMD EPYC).", "single points in r²SCAN and r²SCAN+rVV10 in VASP, with Bader charges by critic2, and r²SCAN's levels on the fine mesh, 8 runs (107 to 109 atoms): 2,044 to 5,349 s each on 32 vCPUs (AMD EPYC, Intel Xeon).", "a PBEsol single point in VASP, on the coarse mesh, 8 runs (107 to 109 atoms): 564 to 1,195 s each on 16 vCPUs (AMD EPYC, Intel Xeon).", "a RPBE single point in VASP, on the coarse mesh, 8 runs (107 to 109 atoms): 610 to 1,059 s each on 16 vCPUs (AMD EPYC, Intel Xeon).", "a search for forms and paths with the learned potential PET-OMat-S 1.0, which only proposes structures (109 atoms): 514 s on 8 vCPUs (AMD EPYC).", "a search for forms and paths with the learned potential PET-MAD-S 1.6, which only proposes structures (109 atoms): 500 s on 8 vCPUs (Intel Xeon).", "the choice of the next runs, with any further paths from the learned potential PET-OMat-S 1.0, 3 runs: 2 to 3 s each on 4 vCPUs (AMD EPYC).", "a r²SCAN single point in VASP, to screen a proposed structure, 10 runs (107 to 109 atoms): 426 to 923 s each on 16 vCPUs (AMD EPYC, Intel Xeon).", "a r²SCAN relaxation in VASP, with the guest's force constants, 6 runs (108 to 109 atoms): 1,295 to 4,355 s each on 32 vCPUs (AMD EPYC, Intel Xeon).", "a r²SCAN search for a saddle in VASP, with the guest's force constants and a descent to its ends (109 atoms): 3,356 s on 32 vCPUs (Intel Xeon).", "PBEsol single points in VASP, with and without spin, 4 runs (108 to 109 atoms): 1,064 to 1,568 s each on 16 vCPUs (AMD EPYC, Intel Xeon).", "a search for single sites' forms with the learned potential PET-MAD-S 1.6, which only proposes structures, 2 runs (107 atoms): 207 to 597 s each on 4 vCPUs (AMD EPYC).", "a search for single sites' forms with the learned potential PET-OMat-S 1.0, which only proposes structures, 2 runs (107 atoms): 274 to 475 s each on 4 vCPUs (AMD EPYC).", "a r²SCAN relaxation in VASP, 2 runs (107 atoms): 581 to 623 s each on 32 vCPUs (AMD EPYC, Intel Xeon).", "a search for the guest's forms at a vacancy with the learned potential PET-OMat-S 1.0, which only proposes structures, 4 runs (108 atoms): 78 to 154 s each on 8 vCPUs (AMD EPYC, Intel Xeon).", "a search for the guest's forms at a vacancy with the learned potential PET-MAD-S 1.6, which only proposes structures, 2 runs (108 atoms): 202 to 233 s each on 8 vCPUs (AMD EPYC, Intel Xeon)."]}